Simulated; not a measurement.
{"series": "Single impacts of Ar at 15 eV on monoclinic HfO₂(-111), along the normal, aimed at point 1 of an evenly scattered sequence", "what_changes": "the surface's ending or coverage, and with it the atoms at the aim", "about": "These values are gathered from the members' own records, and the series may have further members that aren't given here. A pair of members is compared in the methods that have both. The methods disagree on it if two put it in opposite orders, each by more than any stated margin, and it's otherwise too close to tell if one is within that margin. Signs are counted likewise. A percentage is null where the mean size is within the margin. Agreement between methods doesn't show that they're right.", "quantities": [{"quantity": "the share of its energy that the projectile takes away, in %", "methods_and_checks": ["Each value is from one trajectory of a neutral atom into a slab at rest, by Born–Oppenheimer dynamics in VASP in the functional that is named. It hasn't been checked against measurements. The periodic cells are small, which can change what leaves and the damage. Such cells were tested against much larger ones with Ar, on a learned potential. Where either cell lost an atom off its top, both lost as many in about 70%. The counts of broken bonds differed by 28% of their mean. Bonds are judged by distance."], "members": [{"member": "bare monoclinic HfO₂(-111)", "note": "In r²SCAN: The Ar is reflected, and keeps 2.90 eV (19.3% of its energy). Nothing else leaves within 255 fs. No bond is left broken or new. Its own record lists a doubt.", "r²SCAN": 19.3}, {"member": "chlorinated monoclinic HfO₂(-111), with 2.3 terminal Cl and 6.9 bridging Cl per nm²", "note": "In r²SCAN: The Ar is reflected, and keeps 2.99 eV (19.9% of its energy). Nothing else leaves within 577 fs. No bond is left broken or new. Its own record lists a doubt.", "r²SCAN": 19.9}, {"member": "fluorinated monoclinic HfO₂(-111), with 18.3 F per nm²", "note": "In r²SCAN: The Ar is reflected, and keeps 2.49 eV (16.6% of its energy). Nothing else leaves within 262 fs. Once relaxed, atoms of the slab that have moved by over 1 Å: none. The furthest move is 0.69 Å. Bonds between its remaining atoms that are broken: 1 Hf–F. New ones: none. That is only a rearrangement, within 0.2 eV of the untouched slab's energy. Its own record lists a doubt.", "r²SCAN": 16.6}]}, {"quantity": "the projectile's greatest depth beneath the top layer of Hf atoms, in Å", "methods_and_checks": ["Each value is from one trajectory of a neutral atom into a slab at rest, by Born–Oppenheimer dynamics in VASP in the functional that is named. It hasn't been checked against measurements. That layer's height is the one above which the slab at rest has about one such atom per 30 Å²."], "members": [{"member": "bare monoclinic HfO₂(-111)", "note": "Its highest Hf, which is bonded to 6 O, lies 0.3 Å above that layer, and its highest atom of any kind 1.2 Å. Its own record lists a doubt.", "r²SCAN": -1.05}, {"member": "chlorinated monoclinic HfO₂(-111), with 2.3 terminal Cl and 6.9 bridging Cl per nm²", "note": "Its highest Hf, which is bonded to 3 Cl and 4 O, lies 0.1 Å above that layer, and its highest atom of any kind 2.3 Å. Its own record lists a doubt.", "r²SCAN": -1.27}, {"member": "fluorinated monoclinic HfO₂(-111), with 18.3 F per nm²", "note": "Its highest Hf, which is bonded to 3 O and 5 F, lies 0.3 Å above that layer, and its highest atom of any kind 2.1 Å. Its own record lists a doubt.", "r²SCAN": -1.18}]}, {"quantity": "the greatest kinetic energy of any of the slab's atoms, in eV", "methods_and_checks": ["Each value is from one trajectory of a neutral atom into a slab at rest, by Born–Oppenheimer dynamics in VASP in the functional that is named. It hasn't been checked against measurements."], "members": [{"member": "bare monoclinic HfO₂(-111)", "note": "Its own record lists a doubt.", "r²SCAN": 4.1}, {"member": "chlorinated monoclinic HfO₂(-111), with 2.3 terminal Cl and 6.9 bridging Cl per nm²", "note": "Its own record lists a doubt.", "r²SCAN": 2.48}, {"member": "fluorinated monoclinic HfO₂(-111), with 18.3 F per nm²", "note": "Its own record lists a doubt.", "r²SCAN": 3.4}]}, {"quantity": "the potential energy at the step with the greatest force on the projectile, in eV", "methods_and_checks": ["Single points in VASP on structures from one r²SCAN trajectory for each member, counted from the slab at rest and the projectile far away. All the methods share those structures, and what an impact leaves is partly chance, so their agreement doesn't make a jump between members a trend. No such energy has been checked against a measurement."], "members": [{"member": "bare monoclinic HfO₂(-111)", "note": "Its own record lists a doubt.", "r²SCAN": 8.92, "r²SCAN+rVV10": 8.69, "PBEsol": 8.28, "RPBE": 9.75}, {"member": "chlorinated monoclinic HfO₂(-111), with 2.3 terminal Cl and 6.9 bridging Cl per nm²", "note": "Its own record lists a doubt.", "r²SCAN": 8.29, "r²SCAN+rVV10": 8.0, "PBEsol": 7.38, "RPBE": 9.22}, {"member": "fluorinated monoclinic HfO₂(-111), with 18.3 F per nm²", "note": "Its own record lists a doubt.", "r²SCAN": 3.84, "r²SCAN+rVV10": 3.67, "PBEsol": 3.61, "RPBE": 4.4}], "agreement": {"margin": 0.2, "all methods": {"on_each_member's_sign": {"agree": 3, "disagree": 0}, "on_each_pair's_order": {"agree": 3, "disagree": 0}}, "r²SCAN+rVV10 against r²SCAN": {"on_each_member's_sign": {"agree": 3, "disagree": 0}, "on_each_pair's_order": {"agree": 3, "disagree": 0}, "mean_difference": -0.23, "mean_absolute_difference_as_percent_of_the_mean_size": 3.3, "mean_absolute_difference_in_changes_between_members_as_percent_of_their_mean_size": 2.4}, "PBEsol against r²SCAN": {"on_each_member's_sign": {"agree": 3, "disagree": 0}, "on_each_pair's_order": {"agree": 3, "disagree": 0}, "mean_difference": -0.593, "mean_absolute_difference_as_percent_of_the_mean_size": 8.5, "mean_absolute_difference_in_changes_between_members_as_percent_of_their_mean_size": 13.4}, "RPBE against r²SCAN": {"on_each_member's_sign": {"agree": 3, "disagree": 0}, "on_each_pair's_order": {"agree": 3, "disagree": 0}, "mean_difference": 0.773, "mean_absolute_difference_as_percent_of_the_mean_size": 11.0, "mean_absolute_difference_in_changes_between_members_as_percent_of_their_mean_size": 7.3}}}]}